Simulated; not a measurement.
{"formula": "InZr2(PO4)3", "space_group": "R-3c", "property": "Bader charges", "method": {"name": "r²SCAN, with Bader's analysis of the density", "program": "our DFT code", "known_error": "In our tests on over 100 crystals, our DFT code's and VASP's mean charges of an element differed by 0.01 e in the median, and by about 0.3 e at most, in perchlorates, where our DFT code's match a calculation with all the electrons."}, "notes": ["A Bader charge is not an oxidation state: in a salt it's usually smaller, and in an alloy it also counts how the atoms share the space.", "Our own script averages the atoms' charges, and gives any maximum of the density on a bond between two like atoms of a non-metal or metalloid to those atoms.", "The remaining notes are on the crystal's structure and ground state.", "The gap in r²SCAN is typically 20 to 30% too narrow, by our tests."], "values": {"mean_charges_e": {"In": 0.91, "Zr": 2.83, "P": 3.91, "O": -1.53}, "mean_basin_volumes_Å3": {"In": 30.5, "Zr": 10.0, "P": 2.8, "O": 16.9}}, "structure": {"cell": {"a": 8.738, "c": 24.357}, "sites": [["In", "6b", 0, 0, 0], ["Zr", "12c", 0, 0, 0.1506], ["P", "18e", 0.2858, 0, 0.25], ["O", "36f", 0.0261, 0.2005, 0.9019], ["O", "36f", 0.0491, 0.2122, 0.2002]], "relaxed_in": "r²SCAN", "starting_structure": "a guess, made by putting other elements into another crystal's structure, and relaxing or resizing it with learned potentials"}, "ground_state": {"method": "r²SCAN", "program": "our DFT code", "energy_above_hull_meV_per_atom": 0, "magnetic_order": "none"}, "notes_on_the_results": {"notes": ["The basins leave out 3% of the cell, where the density is under 0.001 electrons per bohr³."]}, "run_times": {"this_property": ["Our DFT code, r²SCAN single point with Bader charges (36 atoms, 108 k-points): 19 s on 16 vCPUs (AMD EPYC)."]}}